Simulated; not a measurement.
{"series": "Adsorption of the hydrides of Si, P, S and Cl on bare monoclinic ZrO₂(-111)", "what_changes": "the element", "about": "These values are gathered from the members' own records, and the series may have further members that aren't given here. A pair of members is compared in the methods that have both. The methods disagree on it if two put it in opposite orders, each by more than any stated margin, and it's otherwise too close to tell if one is within that margin. Signs are counted likewise. A percentage is null where the mean size is within the margin. Agreement between methods doesn't show that they're right.", "quantities": [{"quantity": "adsorption energy, in eV", "methods_and_checks": ["Plane-wave PAW DFT, with one adsorbate in a periodic slab's cell. A learned potential proposed the poses, r²SCAN+rVV10 relaxed the best, and the other functionals took its lowest structure, which they relaxed again on metals and left as it was elsewhere, so another form may be lower in them. Each value is for the lowest structure found in which the adsorbate stays whole, counted from the clean slab and the free adsorbate, and is negative for binding. A member that reacted in every start, or in effect in its lowest structure, is missing. Reactions weren't searched for and no barrier was calculated, so a member with no remark on a lower product may be only metastable too. Members can also differ in their cell, as each one's coverage shows, and unlike surfaces in their slab's thickness and in how fully they're ended."], "members": [{"member": "SiH4", "note": "0.8 per nm²; Si bonded to the surface's O at 1.73 Å; the search also met a lower product of a reaction, at -0.81 eV in r²SCAN+rVV10; its class is unchecked against measurements", "r²SCAN+rVV10": -0.7, "rev-vdW-DF2": -0.44, "RPBE-D3": -0.3, "HSE06-D3": -0.88, "ωB97M-V": -0.71}, {"member": "PH3", "note": "0.8 per nm²; P bonded to the surface's Zr at 2.88 Å; its class is unchecked against measurements", "r²SCAN+rVV10": -0.7, "rev-vdW-DF2": -0.63, "RPBE-D3": -0.59, "HSE06-D3": -0.82, "ωB97M-V": -0.71}, {"member": "H2S", "note": "0.8 per nm²; S bonded to the surface's Zr at 2.85 Å, hydrogen-bonded; the search also met a lower product of a reaction, at -1.52 eV in r²SCAN+rVV10; its class is unchecked against measurements", "r²SCAN+rVV10": -0.84, "rev-vdW-DF2": -0.75, "RPBE-D3": -0.67, "HSE06-D3": -0.89, "ωB97M-V": -0.79}], "agreement": {"margin": 0.05, "all methods": {"on_each_member's_sign": {"agree": 3, "disagree": 0}, "on_each_pair's_order": {"agree": 1, "disagree": 1, "too_close_to_tell": 1}}, "rev-vdW-DF2 against r²SCAN+rVV10": {"on_each_member's_sign": {"agree": 3, "disagree": 0}, "on_each_pair's_order": {"agree": 2, "disagree": 0, "too_close_to_tell": 1}, "mean_difference": 0.14, "mean_absolute_difference_as_percent_of_the_mean_size": 18.7, "mean_absolute_difference_in_changes_between_members_as_percent_of_their_mean_size": 135.7}, "RPBE-D3 against r²SCAN+rVV10": {"on_each_member's_sign": {"agree": 3, "disagree": 0}, "on_each_pair's_order": {"agree": 2, "disagree": 0, "too_close_to_tell": 1}, "mean_difference": 0.227, "mean_absolute_difference_as_percent_of_the_mean_size": 30.4, "mean_absolute_difference_in_changes_between_members_as_percent_of_their_mean_size": 207.1}, "HSE06-D3 against r²SCAN+rVV10": {"on_each_member's_sign": {"agree": 3, "disagree": 0}, "on_each_pair's_order": {"agree": 1, "disagree": 0, "too_close_to_tell": 2}, "mean_difference": -0.117, "mean_absolute_difference_as_percent_of_the_mean_size": 15.6, "mean_absolute_difference_in_changes_between_members_as_percent_of_their_mean_size": 92.9}, "ωB97M-V against r²SCAN+rVV10": {"on_each_member's_sign": {"agree": 3, "disagree": 0}, "on_each_pair's_order": {"agree": 2, "disagree": 0, "too_close_to_tell": 1}, "mean_difference": 0.01, "mean_absolute_difference_as_percent_of_the_mean_size": 3.1, "mean_absolute_difference_in_changes_between_members_as_percent_of_their_mean_size": 42.9}}}]}